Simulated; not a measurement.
{"title": "Diffusion of Zn through Ni₃Si, as an interstitial", "series": ["Guests in Ni₃Si, between the sites", "Zn in silicides, between the sites"], "method": "Plane-wave PAW DFT in our DFT code, in a neutral periodic cell of the ideal crystal, of fixed size, at 0 K, with no zero-point energy or spin–orbit coupling. The learned potential PET-MAD-S 1.6 proposed starting structures, and gives none of the values. r²SCAN relaxed them with quicker settings: a 2×2×2 k-mesh, a smearing of 0.2 eV, coarser grids, larger cores for a host's late metals, and plane waves that fade out around 390 eV. r²SCAN's energies are single points at those structures, on a 7×7×7 mesh (interpolated from a coarser one) with that cutoff at 510 eV and a search for lower electronic and magnetic states, and are extrapolated from a smearing of 0.1 eV to none. PBEsol, RPBE and optB86b-vdW gave single points on the coarse mesh, with spin only where r²SCAN has moments and with those structures stretched to each one's own lattice, and take r²SCAN's correction for the mesh.", "search": "The potential found 10 forms and tried 95 paths between them. r²SCAN then made 32 relaxations, screened the saddles that could matter by single points, and made 25 climbing-image elastic bands, from bent starts. No saddle's vibrations were calculated. The search lets the guest push out a host atom that stays near, but adds no other defect to the ideal crystal. This is diffusion through the perfect lattice, while in a real film grain boundaries are often much faster.", "definitions": "The migration barrier is the highest saddle of the lowest path found on which the guest can travel without end, over the defect's lowest form. The highest saddle over the guest's own element is the solution energy plus the barrier. The guest comes from hexagonal close-packed Zn. A relaxation volume is by how much the defect would swell a free crystal, and directions are on the conventional cell's three axes.", "known_errors": "Interstitials' barriers in compounds haven't been checked against measurements. In tests, a final mesh 1.6 times as dense moved 9 barriers by 0.01 eV on average (0.4% of their size, and 0.03 eV at most), and 21 vacancies' formation energies by 0.03 eV on average (1.4% of their size, and 0.13 eV at most). Cells of twice the size moved 14 barriers by 0.09 eV on average (3.0% of their size, and 0.39 eV at most), and 12 vacancies' formation energies by 0.07 eV on average (2.3% of their size, and 0.29 eV at most). VASP in our DFT code's place moved 7 barriers by 0.01 eV on average (0.3% of their size, and 0.02 eV at most), and 4 vacancies' formation energies by 0.01 eV on average (0.3% of their size, and 0.02 eV at most). The search can miss a lower path or form. Of 53 routes that a test searched again, twice as hard and with other potentials, 4 ended with a saddle or a resting form over 0.1 eV lower, and 2 with one that much higher, by up to 23% of the barrier. ", "host": {"name": "Ni₃Si", "structure": "Cu₃Au type", "space_group": "Pm-3m (221)", "r²SCAN lattice constants, Å": [3.464, 3.464, 3.464], "r²SCAN bulk modulus, GPa": 240, "supercell": "108 sites, at least 10.39 Å from their images", "formation energy, eV per atom": {"r²SCAN": -0.43, "PBEsol": -0.53, "RPBE": -0.43, "optB86b-vdW": -0.45}, "r²SCAN mean Bader charges, e": {"Ni": -0.16, "Si": 0.47}, "r²SCAN chemical potentials, in eV from the pure elements'": {"Ni-rich": {"Ni": 0.0, "Si": -1.74}, "Si-rich": {"Ni": -0.58, "Si": 0.0}}}, "values": {"migration barrier, eV": {"r²SCAN": 0.74, "PBEsol": 0.71, "RPBE": 0.67, "optB86b-vdW": 0.68}, "solution energy, eV": {"r²SCAN": 3.93, "PBEsol": 3.89, "RPBE": 3.42, "optB86b-vdW": 3.54}, "highest saddle over the guest's own element, eV": {"r²SCAN": 4.67, "PBEsol": 4.59, "RPBE": 4.09, "optB86b-vdW": 4.22}, "directions": "That barrier is for travel within the (0 0 1) plane or any equivalent.", "migration barrier in all three dimensions, eV": {"r²SCAN": 1.24, "PBEsol": 1.28, "RPBE": 1.15, "optB86b-vdW": 1.2}, "with the guest never resting on a host atom's site": {"lowest such form over the lowest of all, eV": {"r²SCAN": 0.61, "PBEsol": 0.58, "RPBE": 0.57, "optB86b-vdW": 0.57}, "migration barrier from that form, eV": {"r²SCAN": 1.04, "PBEsol": 1.06, "RPBE": 0.94, "optB86b-vdW": 0.98}}, "agreement": "r²SCAN, PBEsol, RPBE and optB86b-vdW put the migration barrier from 0.67 to 0.74 eV, a spread of 9% of r²SCAN's value."}, "rates": {"about": "Each is log₁₀ of a rate in s⁻¹, as ν exp(−E/kT) with that functional's energy. ν is 2.9 THz, the frequency in a sine-shaped well of the limiting hop's r²SCAN height, length and mass. That leaves out the entropy and the number of equivalent hops, which can add two or more decades, and an error of 0.1 eV is 0.75 decades at 400 °C.", "one interstitial's passages over the highest saddle": {"100 °C": {"r²SCAN": 2.5, "PBEsol": 2.9, "RPBE": 3.5, "optB86b-vdW": 3.3}, "400 °C": {"r²SCAN": 7.0, "PBEsol": 7.2, "RPBE": 7.5, "optB86b-vdW": 7.4}, "800 °C": {"r²SCAN": 9.0, "PBEsol": 9.2, "RPBE": 9.3, "optB86b-vdW": 9.3}}}, "the lowest form, in r²SCAN": {"form": "The guest is on a site of Ni, 0.1 Å from its centre. Empty or shared site: Ni (2.3 Å from the guest). An atom of Ni (2.5 Å from the guest) lies off the sites, 2.04 Å from an atom of Ni. An atom of Ni (2.5 Å from the guest) lies off the sites, 2.04 Å from an atom of Ni.", "guest's nearest atoms' distances, Å": {"Ni": [2.47, 2.48, 2.49, 2.49, 2.5, 2.5, 2.51, 2.54, 2.54], "Si": [2.63, 2.63, 2.63, 2.63]}, "guest's Bader charge, e": 0.38, "guest's Bader volume, Å³": 10.1, "guest's moment, μB": -0.01, "relaxation volume, Å³": 21.7, "atoms around the guest (x y z from it, Å)": "Ni -1.68 0.00 1.81; Ni 1.87 0.00 -1.63; Ni 0.37 -1.84 -1.64; Ni 0.37 1.84 -1.64; Ni 0.06 -1.74 1.79; Ni 0.06 1.74 1.79; Ni 1.79 0.00 1.76; Ni -1.66 1.02 -1.63; Ni -1.66 -1.02 -1.63; Si 1.90 -1.81 0.10; Si 1.90 1.81 0.10; Si -1.76 -1.93 0.31; Si -1.76 1.93 0.31; Ni 0.02 0.00 -3.31; Ni -3.36 0.00 0.03"}, "the highest saddle, in r²SCAN": {"on a hop in which": "the guest moves 1.04 Å", "guest's nearest atoms' distances, Å": {"Ni": [2.12, 2.12, 2.29, 2.29, 2.46, 2.46], "Si": [2.25, 2.25]}, "guest's Bader charge, e": -0.09, "guest's Bader volume, Å³": 10.5, "guest's moment, μB": 0.0, "relaxation volume, Å³": 22.3, "atoms around the guest (x y z from it, Å)": "Ni 0.52 2.06 0.00; Ni -2.06 -0.52 0.00; Si 0.53 -0.53 -2.12; Si 0.53 -0.53 2.12; Ni 2.24 -0.46 0.00; Ni 0.46 -2.24 0.00; Ni -1.27 1.27 -1.69; Ni -1.27 1.27 1.69; Ni 2.14 1.29 -1.72; Ni -1.29 -2.14 -1.72; Ni 2.14 1.29 1.72; Ni -1.29 -2.14 1.72; Ni -1.47 3.13 0.00; Ni -3.13 1.47 0.00"}, "path": {"about": "Energies here are r²SCAN's with the quicker settings, over form A, which is the lowest with the final ones. These hops can be repeated without end, and each round advances the guest by 2.45 Å along [1 -1 0] on average.", "forms": {"A": {"energy, eV": 0.0, "form": "The guest is on a site of Ni, 0.1 Å from its centre. Empty or shared site: Ni (2.3 Å from the guest). An atom of Ni (2.5 Å from the guest) lies off the sites, 2.04 Å from an atom of Ni. An atom of Ni (2.5 Å from the guest) lies off the sites, 2.04 Å from an atom of Ni."}, "B": {"energy, eV": 0.08, "form": "The guest is on a site of Ni, 0.04 Å from its centre. Empty or shared site: Ni (3.4 Å from the guest). An atom of Ni (2.3 Å from the guest) lies off the sites, 2.04 Å from an atom of Ni. An atom of Ni (4.4 Å from the guest) lies off the sites, 2.04 Å from an atom of Ni."}, "C": {"energy, eV": 0.07, "form": "The guest is on a site of Ni, 0.23 Å from its centre. Empty or shared site: Ni (2.7 Å from the guest). An atom of Ni (2.2 Å from the guest) lies off the sites, 2.03 Å from an atom of Ni. An atom of Ni (3.4 Å from the guest) lies off the sites, 2.03 Å from an atom of Ni."}, "D": {"energy, eV": 0.0, "form": "The guest is on a site of Ni, 0.07 Å from its centre. Empty or shared site: Ni (3.5 Å from the guest). An atom of Ni (3.6 Å from the guest) lies off the sites, 2.03 Å from an atom of Ni. An atom of Ni (3.6 Å from the guest) lies off the sites, 2.03 Å from an atom of Ni."}, "E": {"energy, eV": 0.57, "form": "The guest lies off the sites, 1.0 Å from the nearest. Empty or shared site: Ni (1.0 Å from the guest). An atom of Ni lies off the sites, 2.07 Å from the guest."}}, "hops": [{"from": "B", "to": "C", "in which": "an atom of Ni moves 0.92 Å", "top, eV": 0.19}, {"from": "C", "to": "D", "in which": "an atom of Ni moves 0.94 Å", "top, eV": 0.17}, {"from": "D", "to": "C", "in which": "an atom of Ni moves 0.94 Å", "top, eV": 0.17}, {"from": "C", "to": "E", "in which": "an atom of Ni moves 1.04 Å", "top, eV": 0.62}, {"from": "E", "to": "E", "in which": "the guest moves 1.04 Å", "top, eV": 0.7}, {"from": "E", "to": "C", "in which": "an atom of Ni moves 1.04 Å", "top, eV": 0.62}, {"from": "C", "to": "B", "in which": "an atom of Ni moves 0.92 Å", "top, eV": 0.19}]}, "run_times": ["r²SCAN relaxation of the perfect supercell, in our DFT code (108 atoms): 38 s on 16 vCPUs (AMD EPYC).", "r²SCAN single points at the full cutoff, on the fine mesh with a search for lower electronic states, and on the coarse mesh, in our DFT code, 8 runs (108 to 109 atoms): 43 to 85 s each on one H100.", "single points in PBEsol, RPBE, optB86b-vdW, in our DFT code, 2 runs (108 to 109 atoms): 28 to 83 s each on one H100.", "relaxations of a reference crystal or molecule in each functional, in our DFT code, 8 runs (1 to 8 atoms): 6 to 20 s each on 8 vCPUs (AMD EPYC).", "a search for forms and paths with the learned potential PET-MAD-S 1.6, which only proposes structures (109 atoms): 1,229 s on 8 vCPUs (Intel Xeon).", "a stretch of the search for the lowest path, which is many r²SCAN relaxations and elastic bands, in our DFT code (109 atoms): 519 s on one H100."]}